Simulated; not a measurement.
{"reaction": "Pt(CH3)2 + CH3OH → PtH(CH3O)(CH3)2", "what": "Oxidative addition in the gas: the metal inserts into the O–H bond of CH3OH.", "about": "One reaction of two uncharged molecules in the gas. The first is a precursor for atomic layer or chemical vapour deposition, a fragment of one or the product of its earlier exchanges, and the other a co-reactant, etchant, by-product or radical that it may meet. Such reactions run where doses overlap, and are only analogues of those on a surface. The reaction was listed by rule, so the same pair may react faster in another way, and its molecules may never have been made. Each is taken as a monomer, though some, such as BH3 and many of Al's, dimerise. Formulas show which atoms are joined, and no multiple bonds.", "method": {"program": "PySCF 2.15.1, in Gaussian basis sets with density fitting. Elements beyond Kr have scalar-relativistic core potentials, and lighter ones no relativity.", "search": "The learned potential OrbMol-v2 searched each molecule's shapes, conformers and spins. It sought the path from random guesses with the bonds half made, and by drawing the free molecules together, and followed each saddle down on both sides. Isomers of one complex are taken to interconvert freely.", "structures": "The lowest few forms of each molecule and the lowest path's saddles were relaxed in ωB97X-D3(BJ), in def2-TZVP with def2-SVP on C and H. So were that path's intermediates, and the reactants' complex and the deepest one where the potential binds them by over 34 kJ/mol, in one whole spin. That functional also gave the harmonic vibrations (by finite differences), the dipoles, the Mayer bond orders and the Hirshfeld charges, whose free atoms are spherical, spin-restricted Hartree–Fock ones.", "energies": "Single points on those structures in def2-TZVPD, with no counterpoise correction. ωB97M-V is the main method, and each molecule has the spin that is lowest in it. Open shells are unrestricted, and so is a singlet saddle, pair's complex or molecule with a partly filled d shell, where ωB97X-D3(BJ) finds that lower. Those states were tested for stability only in that functional, from which the others start. The d⁰ molecules of Cr, Ru and Os were tested too, unless a doubt says otherwise, but are taken as open shells only where all four functionals prefer that by 8 kJ/mol or more, since exact exchange favours it. Other singlet molecules are restricted and untested. r²SCAN has no exact exchange, and usually puts barriers too low. Spin–orbit coupling is left out, but for the levels of free O, OH and halogen atoms, which are from separate first-order PBE0 runs in our DFT code.", "CCSD(T)": "On restricted Hartree–Fock orbitals with a frozen core, in def2-TZVPP, plus MP2's change on going to def2-QZVPP. It isn't extrapolated to a complete basis. Transition metals' outer s and p shells, and the d shells of Ga to Br and In to I, are correlated in these valence bases with no counterpoise correction, which overbinds their saddles and complexes (by up to 26 kJ/mol, or 39%, in a few tests in MP2).", "thermal_terms": "Ideal gases at 1 bar, of rigid rotors with unscaled harmonic vibrations, each in one conformer. The entropy of modes under about 100 cm⁻¹ is damped by Grimme's formula. All the methods share these terms.", "rates": "Transition-state theory from the free reactants over each saddle, with Eckart's tunnelling. That is in series with their meeting, as hard spheres 5 Å across, and with the products' parting, by detailed balance with such a meeting (or for a single product, with its falling apart at kT/h). They're forward rates, in the limit of high pressure, with any complex in a steady state. An error of 10 kJ/mol changes one eightfold at 300 °C. The shared entropies' error can be tenfold too, and isn't in the spread."}, "known_errors": ["Against measurements on small molecules, ωB97M-V missed three of our five marks. Its reaction enthalpies are off by 7 kJ/mol on average (8%) in 27 cases with no transition metal, which passed, and by 20 (24%) in 14 with one, which missed. Its 16 rates of abstraction are off threefold on average, which passed. Its 12 other rates are off twentyfold, and their changes between like cases by 106%, which missed. The worst are its only two of transition metals: Ti(NMe2)4 with NH3 is ten million times too slow, for no known reason, and Fe(CO)4 with H2, which changes spin, 20,000 times too fast. Its 20 activation energies are off by 7 kJ/mol (42%), which missed. In that order CCSD(T), which lacks that Ti case, is off by 6%, 16%, elevenfold, eightfold and 21%. Four more cases have no calculated rate. Nearly all the rates are of silanes and germanes, and none is of Mo, W, Ru, Rh or Ir, nor of an exchange between centres, a silylation, an addition to an oxo or a transfer of O.", "In 47 random cases with a rate, most of them small, a separate search from other random starts gave one over ten times higher in 1 (2%), by 300,000 times, and over ten times lower in 2.", "DFT refines only the potential's lowest saddle for a stage, unless that fails. "], "molecules": {"Pt(CH3)2": {"spin": "singlet", "charges_e": ["Pt +0.17"], "dipole_D": 0.38, "symmetry_number": 2}, "CH3OH": {"spin": "singlet", "reacting_bonds": ["O–H 0.96 Å, order 0.98"], "charges_e": ["O -0.26"], "dipole_D": 1.78, "symmetry_number": 1}, "PtH(CH3O)(CH3)2": {"spin": "singlet", "reacting_bonds": ["Pt–O 1.95 Å, order 0.69", "Pt–H 1.53 Å, order 0.84"], "charges_e": ["Pt +0.46"], "dipole_D": 1.95, "symmetry_number": 1}}, "the_parted_bond_in_the_product": "O–H 3.32 Å, order 0.06", "reaction_enthalpy_at_298_K_kJ_mol": {"ωB97M-V": -0.2, "PW6B95-D3(BJ)": 7.1, "PBE0-D3(BJ)": -2.2, "r²SCAN-D4": -24.5, "CCSD(T)": -11.3, "range": "31.6 kJ/mol, 349% of their mean size", "signs": "differ"}, "of_which_zero_point_kJ_mol": 2.3, "reaction_entropy_at_298_K_J_mol_K": -157.0, "ωB97M-V_reaction_free_energy_at_1_bar_kJ_mol": {"100 °C": 58.8, "200 °C": 75.0, "300 °C": 91.0, "400 °C": 107.0}, "paths": [{"whole_spin": "singlet", "tries": 128, "path": "The lowest found. A lower one may exist.", "stages": [{"saddle_between": "the reactants' complex and the product, by descents on the potential, whose saddle is like this one", "imaginary_mode_cm-1": "919i", "enthalpy_over_the_free_reactants_at_298_K_kJ_mol": {"ωB97M-V": 71.0, "PW6B95-D3(BJ)": 73.6, "PBE0-D3(BJ)": 64.0, "r²SCAN-D4": 40.9, "CCSD(T)": 60.0, "range": "32.7 kJ/mol, 53% of their mean size", "signs": "agree"}, "of_which_zero_point_kJ_mol": -5.0, "entropy_at_298_K_J_mol_K": -158.6, "parting": ["O–H 1.59 Å, order 0.21"], "forming": ["Pt–O 2.08 Å, order 0.49", "Pt–H 1.54 Å, order 0.78"], "charge_on_the_first_reactants_atoms_e": 0.21, "structure_Å": "Pt 0.00 0.00 0.00; C 1.38 -1.16 -0.93; H 2.27 -0.64 -1.31; H 0.90 -1.69 -1.78; H 1.72 -1.93 -0.21; C 1.51 1.14 0.64; H 1.10 1.95 1.25; H 2.18 0.51 1.25; H 2.08 1.55 -0.21; C -1.56 2.05 1.66; H -1.01 1.75 2.57; H -1.05 2.94 1.24; H -2.58 2.36 1.96; O -1.67 1.00 0.73; H -0.77 1.20 -0.58"}], "lowest_complexes_found": [{"what": "the reactants' complex", "enthalpy_over_the_free_reactants_at_298_K_kJ_mol": {"ωB97M-V": -63.0, "PBE0-D3(BJ)": -55.2, "r²SCAN-D4": -58.7, "range": "7.8 kJ/mol, 13% of their mean size", "signs": "agree"}, "entropy_at_298_K_J_mol_K": -148.2, "parting": ["O–H 0.97 Å, order 0.95"], "forming": ["Pt–O 2.25 Å, order 0.21", "Pt–H 2.69 Å, order 0.00"], "charge_on_the_first_reactants_atoms_e": -0.16}]}], "rates": {"°C": [100, 200, 300, 400], "log10_rate_constant_cm3_per_molecule_and_s": {"ωB97M-V": [-24.4, -22.2, -20.8, -19.7], "PW6B95-D3(BJ)": [-24.8, -22.5, -21.0, -19.9], "PBE0-D3(BJ)": [-23.4, -21.5, -20.1, -19.2], "r²SCAN-D4": [-20.2, -18.9, -18.0, -17.4], "CCSD(T)": [-22.9, -21.0, -19.8, -18.9], "range": [4.6, 3.6, 3.0, 2.5]}, "ωB97M-V_log10_chance_per_collision": [-15.0, -12.9, -11.5, -10.5], "ωB97M-V_limited_at_300_°C_by": "a saddle", "ωB97M-V_tunnelling_factor_at_the_highest_saddle": [1.8, 1.4, 1.3, 1.2]}, "doubts": ["A single product has to lose its energy in collisions, so at a reactor's low pressure the rate can be far lower, or the product may fall apart in another way.", "Some of these results are doubtful; see the notes after them."], "notes_on_the_results": {"doubts": ["A complex didn't converge in PW6B95-D3(BJ).", "The product's values are for its lowest isomer, whose new ligands are 145° apart. The path may end in a higher isomer that has them side by side, and no way between the two was sought."]}, "run_times": ["search over shapes, conformers and spins, with the learned potential OrbMol-v2, 3 runs (6 to 15 atoms): 12 to 57 s each on 4 vCPUs (AMD EPYC, Intel Xeon).", "ωB97X-D3(BJ) relaxations and vibrations, and single points in four functionals, in PySCF, 2 runs (9 to 15 atoms): 113 to 647 s each on 8 vCPUs (AMD EPYC).", "ωB97X-D3(BJ) relaxations and vibrations, and single points in four functionals, in PySCF (6 atoms): 31 s on 4 vCPUs (AMD EPYC).", "search for a reaction's path, with the learned potential OrbMol-v2, 2 runs (15 atoms): 278 to 383 s each on 16 vCPUs (AMD EPYC).", "ωB97X-D3(BJ) saddle search and vibrations, and single points in four functionals, in PySCF (15 atoms): 487 s on 8 vCPUs (Intel Xeon).", "ωB97X-D3(BJ) relaxation of a complex, its vibrations, and single points in four functionals, in PySCF (15 atoms): 1,071 s on 8 vCPUs (Intel Xeon).", "CCSD(T) in a triple-zeta basis, and MP2 in that and a quadruple-zeta one, in PySCF, 2 runs (15 atoms): 1,307 to 2,045 s each on 16 vCPUs (AMD EPYC).", "CCSD(T) in a triple-zeta basis, and MP2 in that and a quadruple-zeta one, in PySCF (9 atoms): 255 s on 8 vCPUs (Intel Xeon).", "CCSD(T) in a triple-zeta basis, and MP2 in that and a quadruple-zeta one, in PySCF (6 atoms): 21 s on 4 vCPUs (AMD EPYC)."]}